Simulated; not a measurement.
{"material": "Cmcm La₃TaO₇(001) on R-3c PrAlO₃(10-14)", "family": "junctions of semiconductors and insulators", "design": {"substrate": "PrAlO3", "film": "La3TaO7", "fit": 1}, "method": "One abrupt interface between two stoichiometric slabs in vacuum, at 0 K, with the film strained to the substrate. Indices are on the axes of each space group's standard setting. Each crystal was relaxed beforehand in r²SCAN+rVV10 in VASP. The learned potential PET-MAD ranked its faces and endings, and with D3 chose the arrangement, and but for magnetic metals and some other magnets set the film's thinning and inner displacements and each slab's far face, which DFT holds as they are. r²SCAN+rVV10 in our DFT code (PAW, 480 eV, dipole correction) relaxed up to 6 Å on each side of the interface, and the same atoms of each slab alone, for up to three pairs of endings. The values are those of the pair with the highest work of separation less the cost of its two cuts, which is the potential's less what the bare slabs gain in DFT. Band edges are those of the unstrained bulk crystals in HSE06, plus any spin–orbit shift from r²SCAN in VASP, lined up by the atoms' potentials in each slab's middle, and followed to the interface along any field there.", "check_against_measurements": {"summary": "The valence offsets were compared with published measurements on 103 pairs, whatever face was measured, and the conduction offsets on 40, many of them derived from measured gaps. They were 0.91 and 0.93 eV off (root mean square). Half of the valence offsets were within 0.38 eV, but 19 missed by over 1 eV, and the worst by 3.9 eV. Sorted afterwards, those with a face that is said to be made neutral by a partly filled plane, or with a warning of a field, did no better than predicting no change, and those with a gap of over 6 eV were about 1.2 eV off. The work and the dipole are unchecked. About a fifth of the library was added after this comparison: most of its magnets, ordered alloys and semimetals, every crystal of over 24 atoms, and those with Pr, Nd or a noble gas.", "properties": {"valence offset": {"bar": "missed, with a mean error in a change of 0.92 eV, against a bar of 0.35 and 1.76 for predicting no change", "least_change_taken_as_resolved": "0.95 eV"}, "conduction offset": {"bar": "missed, with a mean error in a change of 0.70 eV, against a bar of 0.35 and 1.42 for predicting no change", "least_change_taken_as_resolved": "0.95 eV"}}}, "warnings": ["The 4f electrons of Pr are held in the core, as for a trivalent atom, by pslibrary's PAW files with an added f projector that was set by agreement with VASP.", "In real PrAlO₃, 4f levels can lie inside this gap, which may then be narrower by over 1 eV, with a higher valence edge, and neither code has them.", "Nothing tests how far the two crystals would react in time, or whether this interface could be grown. Other faces, endings or oxygen contents can give very different values."], "caution": "Some of these results are doubtful; see the notes after them.", "substrate": {"formula": "PrAlO3", "space_group": "R-3c", "lattice_lengths_A": [5.335, 5.335, 12.949], "face": "(10-14)", "cells_in_the_ending": 1, "outer_planes_before_relaxing": "O₂, Pr₂Al₂O₂ at 1.2 Å, O₄ at 2.5 Å (the cut goes through a plane of O₄, and leaves it partly filled, with O₂)", "on_the_relaxed_bare_face": "each element's outermost atom lies at a depth of 0.0 Å for O, 1.0 Å for Pr and 1.1 Å for Al", "hse06_gap_eV": 5.44, "r2scan_rvv10_gap_without_spin_orbit_coupling_eV": 4.48, "spin_orbit_coupling_included": true, "bare_ionisation_energy_eV": 7.9, "bare_electron_affinity_eV": 2.45}, "film": {"formula": "La3TaO7", "space_group": "Cmcm", "lattice_lengths_A": [11.17, 7.529, 7.749], "face": "(001)", "cells_in_the_ending": 1, "outer_planes_before_relaxing": "LaTaO₂, O₂ at 0.5 Å, La₂O₃ at 2.2 Å", "on_the_relaxed_bare_face": "each element's outermost atom lies at a depth of 0.0 Å for O, 1.2 Å for La and 1.2 Å for Ta", "note": "The lattice lengths are the unstrained crystal's, and the bare levels the strained film's.", "hse06_gap_eV": 4.93, "r2scan_rvv10_gap_without_spin_orbit_coupling_eV": 3.94, "spin_orbit_coupling_included": true, "bare_ionisation_energy_eV": 7.18, "bare_electron_affinity_eV": 2.25}, "fit": "2 cells of La₃TaO₇(001) on 2 of PrAlO₃(10-14), with [010] along [20-2-1], in 80.3 Å² and 250 atoms; the film is strained by −0.1% and −4.5% in the plane and +2.3% along its normal", "values": {"valence_offset_eV": 0.7, "conduction_offset_eV": 0.18, "work_of_separation_J_per_m2": 1.8, "shortest_distance_across_A": 1.86, "interface_dipole_eV": -0.02, "alignment": "staggered (type II), with the lower conduction edge in PrAlO₃ and the higher valence edge in La₃TaO₇"}, "standard_errors": {}, "definitions": {"valence_offset_eV": "The film's valence edge less the substrate's.", "conduction_offset_eV": "The film's conduction edge less the substrate's.", "work_of_separation_J_per_m2": "The energy to part the interface into two relaxed slabs, with the film still strained.", "shortest_distance_across_A": "The shortest distance between an atom of the substrate and one of the film.", "interface_dipole_eV": "How far joining raises the film's levels against the substrate's, from where a common vacuum level puts them."}, "search": ["the learned potential PET-MAD, with D3's dispersion, relaxed 32 placings of 2 pairs of endings, and has a work of separation of 1.91 J/m² for this one", "PrAlO₃ ends, before relaxing and in one cell of its face, in O₂, Pr₂Al₂O₂ at 1.2 Å, O₄ at 2.5 Å (the cut goes through a plane of O₄, and leaves it partly filled, with O₂)", "La₃TaO₇ ends, before relaxing and in one cell of its face, in LaTaO₂, O₂ at 0.5 Å, La₂O₃ at 2.2 Å", "the potential has no spin, and was given La in place of Pr"], "other_endings": ["in the same DFT with La₃TaO₇ ending in La₂O₃, LaTaO₂ at 1.8 Å, O₂ at 2.2 Å, which ranks 0.58 J/m² behind: valence offset +0.49 eV, conduction offset −0.03 eV, dipole −2.40 eV and work of separation 1.27 J/m², with a bare ionisation energy of 5.00 eV for La₃TaO₇ and La–O nearest across (its joined cell's furthest atom, of Pr, moved 0.75 Å)"], "bonding": "shortest distance across 1.86 Å (O–Al, the film's atom first); contacts within 1.17 times their covalent radii and 0.7 Å of both atoms' shortest: O–Al 2.5 per nm² at 1.86 Å, Ta–O 5.0 per nm² at 2.31–2.33 Å, La–O 7.5 per nm² at 2.46–2.88 Å, O–Pr 7.5 per nm² at 2.49–2.58 Å", "structure": {"cell_A": [[0.0, 7.522, 0.0], [-10.669, 0.0, 0.0], [0.0, 0.0, 50.4]], "symbols": "O O Pr Pr Al Al O O O O O O Pr Pr Al Al O O O O O O Pr Pr Al Al O O O O O O Pr Pr Al Al O O O O O O Pr Pr Al Al O O O O O O Pr Pr Al Al O O O O O O Pr Pr Al Al O O O O O O Pr Pr Al Al O O O O O O Pr Pr Al Al O O O O O O Pr Pr Al Al O O O O O O Pr Pr Al Al O O O O O O Pr Pr Al Al O O O O O O Pr Pr Al Al O O O O O O Pr Pr Al Al O O O O La La O O O O O La Ta O O La La O O O O O La Ta O O La La O O O O O La Ta O O La La O O O O O La Ta O O La La O O O O O La Ta O O La La O O O O O La Ta O O La La O O O O O La Ta O O La La O O O O O La Ta O O La La O O O O O La Ta O O La La O O O O O La Ta O O", "substrate_atoms": 140, "positions_from_the_learned_potential_A": [[-3.66, 3.67, 6.65], [-1.68, 7.43, 6.65], [-2.68, 1.77, 7.6], [-2.66, 5.53, 7.6], [-5.55, 7.42, 7.74], [-5.12, 3.66, 7.74], [-5.29, 1.77, 7.62], [-0.04, 5.53, 7.62], [-1.43, 3.61, 8.76], [-3.9, 7.37, 8.77], [-1.19, 7.47, 9.25], [-4.14, 3.7, 9.25], [-5.35, 5.53, 10.36], [-5.33, 1.77, 10.36], [-2.66, 3.66, 10.34], [-2.67, 7.42, 10.34], [-2.57, 5.54, 10.34], [-2.76, 1.78, 10.34], [-4.12, 7.33, 11.55], [-1.21, 3.57, 11.55], [-3.87, 3.77, 11.83], [-1.46, 0.01, 11.83], [-2.67, 1.79, 13.03], [-2.67, 5.55, 13.03], [-5.33, 7.43, 13.03], [-5.33, 3.67, 13.03], [-5.11, 1.79, 13.03], [-0.22, 5.55, 13.03], [-1.44, 3.52, 14.24], [-3.89, 7.29, 14.24], [-1.22, 0.08, 14.46], [-4.11, 3.84, 14.46], [-5.33, 5.57, 15.68], [-5.33, 1.81, 15.68], [-2.67, 3.69, 15.68], [-2.67, 7.45, 15.68], [-2.45, 5.57, 15.68], [-2.89, 1.81, 15.68], [-4.11, 7.31, 16.89], [-1.22, 3.55, 16.89], [-3.89, 3.86, 17.11], [-1.44, 0.1, 17.11], [-2.67, 1.83, 18.33], [-2.67, 5.6, 18.33], [-5.33, 7.48, 18.33], [-5.33, 3.72, 18.33], [-5.11, 1.83, 18.33], [-0.22, 5.6, 18.33], [-1.41, 3.6, 19.58], [-3.93, 7.36, 19.58], [-1.24, 0.07, 19.76], [-4.1, 3.83, 19.76], [-5.31, 5.6, 20.97], [-5.28, 1.86, 20.95], [-2.68, 3.73, 21.03], [-2.65, 7.49, 21.03], [-2.52, 5.61, 20.98], [-2.81, 1.85, 20.98], [-4.07, 7.4, 22.22], [-1.26, 3.64, 22.22], [-3.94, 3.85, 22.44], [-1.4, 0.08, 22.44], [-2.68, 1.79, 23.95], [-2.65, 5.55, 23.95], [-5.23, 7.47, 23.57], [-0.1, 3.71, 23.57], [-5.14, 1.82, 23.85], [-0.19, 5.58, 23.86], [-1.28, 3.42, 24.94], [-4.05, 7.18, 24.94], [-9.0, 3.67, 6.65], [-7.01, 7.43, 6.65], [-8.01, 1.77, 7.6], [-7.99, 5.53, 7.6], [-0.21, 7.42, 7.74], [-10.46, 3.66, 7.74], [-10.63, 1.77, 7.62], [-5.37, 5.53, 7.62], [-6.77, 3.61, 8.76], [-9.24, 7.37, 8.77], [-6.53, 7.47, 9.25], [-9.48, 3.7, 9.25], [-0.01, 5.53, 10.36], [-10.66, 1.77, 10.36], [-8.0, 3.66, 10.34], [-8.01, 7.42, 10.34], [-7.9, 5.54, 10.34], [-8.1, 1.78, 10.34], [-9.46, 7.33, 11.55], [-6.55, 3.57, 11.55], [-9.21, 3.77, 11.83], [-6.8, 0.01, 11.83], [-8.0, 1.79, 13.03], [-8.0, 5.55, 13.03], [-10.67, 7.43, 13.03], [-10.67, 3.67, 13.03], [-10.45, 1.79, 13.03], [-5.56, 5.55, 13.03], [-6.78, 3.52, 14.24], [-9.23, 7.29, 14.24], [-6.56, 0.08, 14.46], [-9.45, 3.84, 14.46], [-10.67, 5.57, 15.68], [-10.67, 1.81, 15.68], [-8.0, 3.69, 15.68], [-8.0, 7.45, 15.68], [-7.78, 5.57, 15.68], [-8.22, 1.81, 15.68], [-9.45, 7.31, 16.89], [-6.56, 3.55, 16.89], [-9.23, 3.86, 17.11], [-6.78, 0.1, 17.11], [-8.0, 1.83, 18.33], [-8.0, 5.6, 18.33], [-10.67, 7.48, 18.33], [-10.67, 3.72, 18.33], [-10.45, 1.83, 18.33], [-5.56, 5.6, 18.33], [-6.76, 3.58, 19.57], [-9.25, 7.35, 19.57], [-6.58, 0.09, 19.78], [-9.43, 3.85, 19.78], [-0.05, 5.62, 20.95], [-0.02, 1.84, 20.97], [-7.99, 3.72, 21.0], [-8.01, 7.48, 21.0], [-7.8, 5.6, 21.02], [-8.2, 1.84, 21.03], [-9.43, 7.3, 22.22], [-6.57, 3.54, 22.21], [-9.25, 3.91, 22.52], [-6.76, 0.15, 22.52], [-7.91, 1.83, 23.69], [-8.09, 5.59, 23.69], [-10.64, 0.02, 23.61], [-5.37, 3.78, 23.61], [-10.34, 1.9, 23.6], [-5.66, 5.66, 23.6], [-6.76, 3.54, 24.84], [-9.24, 7.3, 24.85], [-2.26, 3.95, 43.72], [-8.4, 3.95, 43.72], [-10.67, 5.01, 43.75], [-6.89, 5.61, 43.74], [-3.77, 5.61, 43.75], [-9.31, 6.96, 42.1], [-1.35, 6.96, 42.1], [-5.33, 5.35, 41.9], [-10.67, 5.53, 41.88], [-1.38, 4.14, 41.58], [-9.29, 4.14, 41.58], [-8.24, 7.01, 39.85], [-2.42, 7.01, 39.85], [-10.66, 5.94, 39.86], [-3.96, 5.3, 39.88], [-6.7, 5.31, 39.88], [-1.34, 4.08, 38.14], [-9.33, 4.06, 38.13], [-5.33, 5.49, 37.89], [-10.67, 5.49, 37.89], [-9.32, 6.9, 37.65], [-1.33, 6.92, 37.65], [-2.42, 3.95, 35.91], [-8.24, 3.95, 35.91], [-10.67, 5.06, 35.91], [-6.71, 5.66, 35.91], [-3.96, 5.66, 35.91], [-9.32, 6.9, 34.17], [-1.33, 6.92, 34.17], [-5.33, 5.49, 33.93], [-10.67, 5.49, 33.93], [-1.34, 4.08, 33.69], [-9.33, 4.06, 33.69], [-8.24, 7.04, 31.95], [-2.42, 7.03, 31.95], [-10.66, 5.92, 31.95], [-3.96, 5.32, 31.95], [-6.71, 5.32, 31.95], [-1.42, 4.11, 30.17], [-9.34, 4.12, 30.28], [-5.31, 5.5, 30.0], [-0.05, 5.49, 29.92], [-9.3, 6.88, 29.78], [-1.33, 6.96, 29.71], [-2.52, 3.89, 27.82], [-8.24, 4.15, 28.15], [-0.01, 4.93, 28.0], [-6.8, 5.9, 28.12], [-4.02, 5.69, 28.02], [-10.09, 7.3, 27.25], [-1.09, 0.19, 25.09], [-5.49, 5.68, 26.23], [-10.63, 6.0, 26.08], [-1.84, 5.69, 26.35], [-9.31, 4.58, 25.76], [-7.59, 0.19, 43.72], [-3.07, 0.19, 43.72], [-5.33, 1.25, 43.75], [-1.56, 1.85, 43.74], [-9.1, 1.85, 43.75], [-3.98, 3.19, 42.1], [-6.68, 3.2, 42.1], [-10.67, 1.59, 41.9], [-5.33, 1.77, 41.88], [-6.71, 0.38, 41.58], [-3.95, 0.38, 41.58], [-2.91, 3.25, 39.85], [-7.76, 3.25, 39.85], [-5.33, 2.18, 39.86], [-9.3, 1.54, 39.88], [-1.36, 1.54, 39.88], [-6.68, 0.32, 38.14], [-4.0, 0.3, 38.13], [-10.67, 1.73, 37.89], [-5.33, 1.73, 37.89], [-3.99, 3.14, 37.65], [-6.67, 3.16, 37.65], [-7.76, 0.19, 35.91], [-2.91, 0.19, 35.91], [-5.33, 1.3, 35.91], [-1.37, 1.9, 35.91], [-9.29, 1.9, 35.91], [-3.99, 3.14, 34.17], [-6.67, 3.16, 34.17], [-10.67, 1.73, 33.93], [-5.33, 1.73, 33.93], [-6.68, 0.32, 33.69], [-4.0, 0.3, 33.69], [-2.91, 3.28, 31.95], [-7.76, 3.27, 31.95], [-5.33, 2.16, 31.95], [-9.3, 1.56, 31.95], [-1.38, 1.56, 31.95], [-6.65, 0.35, 30.28], [-3.91, 0.35, 30.17], [-0.03, 1.73, 30.0], [-5.27, 1.73, 29.92], [-4.0, 3.2, 29.71], [-6.7, 3.12, 29.78], [-7.76, 0.38, 28.15], [-2.81, 0.13, 27.81], [-5.32, 1.17, 28.0], [-1.31, 1.93, 28.01], [-9.2, 2.14, 28.12], [-4.25, 3.94, 25.09], [-5.92, 3.53, 27.24], [-10.51, 1.92, 26.23], [-5.37, 2.23, 26.08], [-6.68, 0.81, 25.75], [-3.49, 1.94, 26.35]], "relaxed_positions_A": [[-3.66, 3.67, 6.65], [-1.68, 7.43, 6.65], [-2.68, 1.77, 7.6], [-2.66, 5.53, 7.6], [-5.55, 7.42, 7.74], [-5.12, 3.66, 7.74], [-5.29, 1.77, 7.62], [-0.04, 5.53, 7.62], [-1.43, 3.61, 8.76], [-3.9, 7.37, 8.77], [-1.19, 7.47, 9.25], [-4.14, 3.7, 9.25], [-5.35, 5.53, 10.36], [-5.33, 1.77, 10.36], [-2.66, 3.66, 10.34], [-2.67, 7.42, 10.34], [-2.57, 5.54, 10.34], [-2.76, 1.78, 10.34], [-4.12, 7.33, 11.55], [-1.21, 3.57, 11.55], [-3.87, 3.77, 11.83], [-1.46, 0.01, 11.83], [-2.67, 1.79, 13.03], [-2.67, 5.55, 13.03], [-5.33, 7.43, 13.03], [-5.33, 3.67, 13.03], [-5.11, 1.79, 13.03], [-0.22, 5.55, 13.03], [-1.44, 3.52, 14.24], [-3.89, 7.29, 14.24], [-1.22, 0.08, 14.46], [-4.11, 3.84, 14.46], [-5.33, 5.57, 15.68], [-5.33, 1.81, 15.68], [-2.67, 3.69, 15.68], [-2.67, 7.45, 15.68], [-2.45, 5.57, 15.68], [-2.89, 1.81, 15.68], [-4.11, 7.31, 16.89], [-1.22, 3.55, 16.89], [-3.89, 3.86, 17.11], [-1.44, 0.1, 17.11], [-2.67, 1.83, 18.33], [-2.67, 5.6, 18.33], [-5.33, 7.48, 18.33], [-5.33, 3.72, 18.33], [-5.11, 1.83, 18.33], [-0.22, 5.6, 18.33], [-1.44, 3.59, 19.54], [-3.89, 7.35, 19.54], [-1.22, 0.1, 19.76], [-4.12, 3.86, 19.76], [-5.31, 5.61, 20.97], [-5.28, 1.86, 20.94], [-2.68, 3.74, 21.01], [-2.65, 7.5, 21.01], [-2.49, 5.62, 20.95], [-2.85, 1.86, 20.95], [-4.11, 7.4, 22.16], [-1.23, 3.65, 22.16], [-3.91, 3.9, 22.44], [-1.42, 0.14, 22.44], [-2.69, 1.78, 23.95], [-2.64, 5.54, 23.95], [-5.23, 7.49, 23.54], [-0.1, 3.73, 23.54], [-5.12, 1.84, 23.8], [-0.21, 5.6, 23.81], [-1.3, 3.45, 24.88], [-4.03, 7.21, 24.88], [-9.0, 3.67, 6.65], [-7.01, 7.43, 6.65], [-8.01, 1.77, 7.6], [-7.99, 5.53, 7.6], [-0.21, 7.42, 7.74], [-10.46, 3.66, 7.74], [-10.63, 1.77, 7.62], [-5.37, 5.53, 7.62], [-6.77, 3.61, 8.76], [-9.24, 7.37, 8.77], [-6.53, 7.47, 9.25], [-9.48, 3.7, 9.25], [-0.01, 5.53, 10.36], [-10.66, 1.77, 10.36], [-8.0, 3.66, 10.34], [-8.01, 7.42, 10.34], [-7.9, 5.54, 10.34], [-8.1, 1.78, 10.34], [-9.46, 7.33, 11.55], [-6.55, 3.57, 11.55], [-9.21, 3.77, 11.83], [-6.8, 0.01, 11.83], [-8.0, 1.79, 13.03], [-8.0, 5.55, 13.03], [-10.67, 7.43, 13.03], [-10.67, 3.67, 13.03], [-10.45, 1.79, 13.03], [-5.56, 5.55, 13.03], [-6.78, 3.52, 14.24], [-9.23, 7.29, 14.24], [-6.56, 0.08, 14.46], [-9.45, 3.84, 14.46], [-10.67, 5.57, 15.68], [-10.67, 1.81, 15.68], [-8.0, 3.69, 15.68], [-8.0, 7.45, 15.68], [-7.78, 5.57, 15.68], [-8.22, 1.81, 15.68], [-9.45, 7.31, 16.89], [-6.56, 3.55, 16.89], [-9.23, 3.86, 17.11], [-6.78, 0.1, 17.11], [-8.0, 1.83, 18.33], [-8.0, 5.6, 18.33], [-10.67, 7.48, 18.33], [-10.67, 3.72, 18.33], [-10.45, 1.83, 18.33], [-5.56, 5.6, 18.33], [-6.79, 3.57, 19.53], [-9.22, 7.33, 19.53], [-6.56, 0.12, 19.79], [-9.45, 3.88, 19.79], [-0.05, 5.63, 20.94], [-0.03, 1.85, 20.97], [-7.99, 3.73, 20.99], [-8.01, 7.49, 20.99], [-7.76, 5.61, 21.0], [-8.24, 1.85, 21.0], [-9.46, 7.29, 22.16], [-6.54, 3.53, 22.16], [-9.23, 3.95, 22.5], [-6.78, 0.19, 22.5], [-7.9, 1.84, 23.67], [-8.1, 5.6, 23.67], [-10.63, 0.04, 23.58], [-5.37, 3.8, 23.58], [-10.32, 1.93, 23.56], [-5.69, 5.69, 23.56], [-6.78, 3.57, 24.78], [-9.22, 7.34, 24.78], [-2.26, 3.97, 43.69], [-8.4, 3.97, 43.7], [-10.67, 5.03, 43.73], [-6.89, 5.63, 43.72], [-3.77, 5.63, 43.72], [-9.31, 6.98, 42.08], [-1.35, 6.98, 42.07], [-5.33, 5.38, 41.88], [-10.67, 5.55, 41.86], [-1.38, 4.17, 41.55], [-9.29, 4.16, 41.56], [-8.24, 7.04, 39.83], [-2.42, 7.04, 39.82], [-10.66, 5.96, 39.83], [-3.97, 5.33, 39.85], [-6.7, 5.33, 39.86], [-1.34, 4.1, 38.11], [-9.33, 4.08, 38.11], [-5.33, 5.52, 37.87], [-10.67, 5.51, 37.87], [-9.32, 6.92, 37.63], [-1.33, 6.94, 37.63], [-2.42, 3.97, 35.89], [-8.24, 3.97, 35.89], [-10.67, 5.08, 35.89], [-6.71, 5.69, 35.89], [-3.96, 5.68, 35.89], [-9.32, 6.92, 34.15], [-1.33, 6.94, 34.15], [-5.33, 5.51, 33.91], [-10.67, 5.51, 33.91], [-1.35, 4.1, 33.67], [-9.33, 4.08, 33.67], [-8.24, 7.06, 31.93], [-2.42, 7.05, 31.93], [-10.66, 5.94, 31.93], [-3.96, 5.34, 31.92], [-6.71, 5.34, 31.93], [-1.41, 4.11, 30.13], [-9.37, 4.09, 30.24], [-5.31, 5.59, 29.99], [-0.05, 5.52, 29.91], [-9.25, 6.82, 29.72], [-1.32, 6.98, 29.68], [-2.51, 3.92, 27.8], [-8.26, 4.21, 28.12], [-0.03, 4.96, 27.94], [-6.8, 5.95, 28.05], [-4.03, 5.71, 28.0], [-10.05, 7.33, 27.2], [-1.08, 0.21, 25.07], [-5.48, 5.72, 26.2], [-10.64, 6.02, 26.06], [-1.86, 5.72, 26.31], [-9.33, 4.6, 25.7], [-7.6, 0.21, 43.69], [-3.07, 0.21, 43.7], [-5.34, 1.27, 43.73], [-1.56, 1.87, 43.72], [-9.1, 1.87, 43.72], [-3.98, 3.22, 42.08], [-6.68, 3.22, 42.07], [-10.67, 1.62, 41.88], [-5.33, 1.79, 41.86], [-6.71, 0.4, 41.55], [-3.95, 0.4, 41.56], [-2.91, 3.28, 39.83], [-7.76, 3.27, 39.82], [-5.33, 2.2, 39.83], [-9.3, 1.57, 39.85], [-1.37, 1.57, 39.86], [-6.68, 0.34, 38.11], [-4.0, 0.32, 38.11], [-10.67, 1.76, 37.87], [-5.33, 1.75, 37.87], [-3.99, 3.16, 37.63], [-6.67, 3.18, 37.63], [-7.76, 0.21, 35.89], [-2.91, 0.21, 35.89], [-5.33, 1.32, 35.89], [-1.37, 1.92, 35.89], [-9.3, 1.92, 35.89], [-3.99, 3.16, 34.15], [-6.67, 3.18, 34.15], [-10.67, 1.75, 33.91], [-5.33, 1.75, 33.91], [-6.68, 0.34, 33.67], [-4.0, 0.32, 33.67], [-2.91, 3.3, 31.93], [-7.76, 3.29, 31.93], [-5.33, 2.18, 31.93], [-9.3, 1.58, 31.92], [-1.38, 1.58, 31.93], [-6.63, 0.33, 30.24], [-3.92, 0.35, 30.13], [-0.03, 1.83, 29.99], [-5.28, 1.76, 29.91], [-4.01, 3.22, 29.68], [-6.74, 3.07, 29.72], [-7.75, 0.45, 28.12], [-2.82, 0.16, 27.8], [-5.3, 1.2, 27.94], [-1.3, 1.95, 28.0], [-9.2, 2.19, 28.06], [-4.26, 3.97, 25.07], [-5.95, 3.56, 27.2], [-10.52, 1.96, 26.2], [-5.36, 2.26, 26.06], [-6.67, 0.83, 25.69], [-3.47, 1.96, 26.31]], "largest_force_eV_per_A": 0.072}, "notes_on_the_results": {"warnings": ["PrAlO₃'s bare levels, and so the dipole, are those of its partly filled plane, and may be far from a real surface's. So may the line-up, where the crystals hardly bond.", "In the slab of La₃TaO₇, the elements' potentials have shifted from the bulk's by amounts that differ by 0.25 eV, and their mean places its edges.", "The joined cell has rearranged, moving an atom of O in La₃TaO₇ by 1.8 Å, and another search could end elsewhere.", "Alone, the slab of La₃TaO₇ has rearranged, moving an atom of O by 2.0 Å. Its bare levels are that slab's, and the work is measured against it."]}, "run_times": ["structure search with the learned potential PET-MAD and D3 (250 atoms): 916 s on 16 vCPUs (AMD EPYC).", "r²SCAN+rVV10 potentials and edges of a bulk crystal in our DFT code, 2 runs (10 to 22 atoms): 7 to 10 s each on 16 vCPUs (AMD EPYC).", "HSE06 band edges of a bulk crystal in our DFT code (10 atoms): 59 s on 16 vCPUs (AMD EPYC).", "HSE06 band edges of a bulk crystal in our DFT code (22 atoms): 7 s on 60 vCPUs (AMD EPYC).", "r²SCAN+rVV10 relaxation of a slab in our DFT code, 6 runs (110 to 250 atoms): 107 to 3,615 s each on 16 vCPUs (Intel Xeon).", "r²SCAN+rVV10 single point of a slab in our DFT code, 5 runs (110 to 250 atoms): 129 to 541 s each on 16 vCPUs (Intel Xeon)."]}